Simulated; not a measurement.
{"formula": "Cs3Sc(AsO4)2", "space_group": "P-3m1", "property": "band gap", "method": {"name": "HSE06, without phonons or spin–orbit coupling, but for the values that name the coupling", "program": "dft", "known_error": "In our tests on crystals other than halides to which it gave 4 to 6 eV, HSE06 missed 14 measured band gaps by 0.4 eV on average, nearly always too narrow, and 28 edges of absorption by as much, either way."}, "values": {"band_gap_eV": 5.85, "gap_type": "indirect", "valence_top_at": "A", "conduction_bottom_at": "Γ", "least_direct_gap_eV": 6.04, "least_direct_gap_at": "Γ", "band_gap_with_spin_orbit_eV": 5.84}, "structure": {"cell": {"a": 5.802, "c": 8.602}, "sites": [["Cs", "1a", 0, 0, 0], ["Cs", "2d", "1/3", "2/3", 0.2344], ["Sc", "1b", 0, 0, 0.5], ["As", "2d", "1/3", "2/3", 0.7013], ["O", "2d", "1/3", "2/3", 0.8956], ["O", "6i", 0.1729, 0.8271, 0.6394]], "relaxed_in": "r²SCAN", "starting_structure": "a guess, made by putting other elements into another crystal's structure, and relaxing or resizing it with learned potentials"}, "ground_state": {"method": "r²SCAN", "program": "dft", "energy_above_hull_meV_per_atom": 0, "band_gap_eV": 4.62, "magnetic_order": "none"}, "notes_on_the_results": {"notes": ["The gap with spin–orbit coupling is HSE06's, less the 0.01 eV that the coupling takes from the gap in r²SCAN on this structure."]}, "run_times": {"this_property": ["HSE06 single point with band energies (14 atoms, 36 k-points, bands at 4 k-points): 28 s on 16 vCPUs (Intel Xeon).", "r²SCAN+SOC single point with band energies (14 atoms, 48 k-points, with a search for the band edges over many further k-points): 14 s on 16 vCPUs (Intel Xeon).", "Together these used 11 vCPU-minutes.", "Of these, the runs added for a study of the band edges with spin–orbit coupling (methods run: r²SCAN+SOC) used 3.7 vCPU-minutes.", "A calculation may also rest on runs that weren't added for it."]}}